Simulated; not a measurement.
{"series": "Adsorption of water and the alcohols, ROH, on chlorinated rutile TiO₂(110), with 2.6 terminal Cl and 2.6 bridging Cl per nm²", "what_changes": "the group R", "about": "These values are gathered from the members' own records, and the series may have further members that aren't given here. A pair of members is compared in the methods that have both. The methods disagree on it if two put it in opposite orders, each by more than any stated margin, and it's otherwise too close to tell if one is within that margin. Signs are counted likewise. A percentage is null where the mean size is within the margin. Agreement between methods doesn't show that they're right.", "quantities": [{"quantity": "adsorption energy, in eV", "methods_and_checks": ["Plane-wave PAW DFT, with one adsorbate in a periodic slab's cell. A learned potential proposed the poses, r²SCAN+rVV10 relaxed the best, and the other functionals took its lowest structure, which they relaxed again on metals and left as it was elsewhere, so another form may be lower in them. Each value is for the lowest structure found in which the adsorbate stays whole, counted from the clean slab and the free adsorbate, and is negative for binding. A member that reacted in every start, or in effect in its lowest structure, is missing. Reactions weren't searched for and no barrier was calculated, so a member with no remark on a lower product may be only metastable too. Members can also differ in their cell, as each one's coverage shows, and unlike surfaces in their slab's thickness and in how fully they're ended."], "members": [{"member": "H2O", "note": "0.9 per nm²; O bonded to the surface's Ti at 2.15 Å, hydrogen-bonded; its class is unchecked against measurements", "r²SCAN+rVV10": -1.34, "rev-vdW-DF2": -1.14, "RPBE-D3": -1.02, "HSE06-D3": -1.28, "ωB97M-V": -1.32}, {"member": "MeOH", "note": "0.9 per nm²; O bonded to the surface's Ti at 2.07 Å, hydrogen-bonded; its class is unchecked against measurements", "r²SCAN+rVV10": -1.51, "rev-vdW-DF2": -1.31, "RPBE-D3": -1.14, "HSE06-D3": -1.48, "ωB97M-V": -1.53}, {"member": "EtOH", "note": "0.9 per nm²; O bonded to the surface's Ti at 2.07 Å, hydrogen-bonded; its class is unchecked against measurements", "r²SCAN+rVV10": -1.62, "rev-vdW-DF2": -1.42, "RPBE-D3": -1.27, "HSE06-D3": -1.61, "ωB97M-V": -1.66}, {"member": "iPrOH", "note": "0.9 per nm²; O bonded to the surface's Ti at 2.08 Å, hydrogen-bonded; its class is unchecked against measurements", "r²SCAN+rVV10": -1.65, "rev-vdW-DF2": -1.41, "RPBE-D3": -1.28, "HSE06-D3": -1.66, "ωB97M-V": -1.72}], "agreement": {"margin": 0.05, "all methods": {"on_each_member's_sign": {"agree": 4, "disagree": 0}, "on_each_pair's_order": {"agree": 5, "disagree": 0, "too_close_to_tell": 1}}, "rev-vdW-DF2 against r²SCAN+rVV10": {"on_each_member's_sign": {"agree": 4, "disagree": 0}, "on_each_pair's_order": {"agree": 5, "disagree": 0, "too_close_to_tell": 1}, "mean_difference": 0.21, "mean_absolute_difference_as_percent_of_the_mean_size": 13.7, "mean_absolute_difference_in_changes_between_members_as_percent_of_their_mean_size": 11.5}, "RPBE-D3 against r²SCAN+rVV10": {"on_each_member's_sign": {"agree": 4, "disagree": 0}, "on_each_pair's_order": {"agree": 5, "disagree": 0, "too_close_to_tell": 1}, "mean_difference": 0.353, "mean_absolute_difference_as_percent_of_the_mean_size": 23.0, "mean_absolute_difference_in_changes_between_members_as_percent_of_their_mean_size": 16.3}, "HSE06-D3 against r²SCAN+rVV10": {"on_each_member's_sign": {"agree": 4, "disagree": 0}, "on_each_pair's_order": {"agree": 5, "disagree": 0, "too_close_to_tell": 1}, "mean_difference": 0.0225, "mean_absolute_difference_as_percent_of_the_mean_size": 1.8, "mean_absolute_difference_in_changes_between_members_as_percent_of_their_mean_size": 22.1}, "ωB97M-V against r²SCAN+rVV10": {"on_each_member's_sign": {"agree": 4, "disagree": 0}, "on_each_pair's_order": {"agree": 5, "disagree": 0, "too_close_to_tell": 1}, "mean_difference": -0.0275, "mean_absolute_difference_as_percent_of_the_mean_size": 2.5, "mean_absolute_difference_in_changes_between_members_as_percent_of_their_mean_size": 27.9}}}]}